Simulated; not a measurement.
{"formula": "Ra2OAtF", "space_group": "C2/m", "property": "band gap", "method": {"name": "HSE06, without phonons or spin–orbit coupling, but for the values that name the coupling", "program": "dft", "known_error": "We have no test against measurement on compounds of Po or At, and in our tests on 56 of Tl, Pb or Bi, HSE06 without spin–orbit coupling missed the measured gap by 0.5 eV on average, and was usually too wide."}, "notes": ["HSE06's band edges were sought on its k-mesh, at points where the ground state's bands lie at or near their edges, and where its own levels pointed to a narrower gap. So a place that symmetry doesn't fix is usually taken from those bands, and is only rough.", "The change that spin–orbit coupling makes to the gap is from HSE06 made self-consistent with it.", "In our tests on 16 gaps under 4 eV, HSE06 with the coupling was 0.2 eV narrower than measured on average, and it can be 1 eV narrower in an ionic crystal.", "Coordinates of k are in the reciprocal axes of the conventional cell.", "The remaining notes are on the crystal's structure and ground state.", "Nearly all the compounds of At and Ra from which the hull is built are copies of like elements' compounds, so a missing competing phase is likelier than usual.", "Spin–orbit coupling, left out unless a result names it, is strong in At. In our r²SCAN tests it raised four astatides' formation energies by 0.2 eV per At atom, lowered KAtF₄'s by as much, and narrowed the astatides' gaps by up to 0.9 eV."], "values": {"band_gap_eV": 3.46, "gap_type": "indirect", "valence_top_at": "near k = (0.14, 0.51, −0.04)", "conduction_bottom_at": "Γ", "least_direct_gap_eV": 3.64, "least_direct_gap_at": "Γ", "band_gap_with_spin_orbit_eV": 2.99, "gap_type_with_spin_orbit": "indirect, but nearly direct", "least_direct_gap_with_spin_orbit_eV": 3.01}, "structure": {"cell": {"a": 14.648, "b": 4.484, "c": 11.033, "beta": 119.41}, "sites": [["Ra", "4i", 0.0345, 0, 0.3002], ["Ra", "4i", 0.349, 0, 0.9406], ["O", "4i", 0.469, 0, 0.8265], ["At", "4i", 0.3294, 0, 0.3664], ["F", "4i", 0.1534, 0, 0.9311]], "relaxed_in": "r²SCAN+rVV10", "starting_structure": "a guess, made by putting other elements into another crystal's structure, with its cell estimated from like compounds, by learned potentials and a fit to DFT's volumes"}, "ground_state": {"method": "r²SCAN+rVV10", "program": "dft", "energy_above_hull_meV_per_atom": 0, "band_gap_eV": 2.63, "band_gap_with_spin_orbit_eV": 2.53, "magnetic_order": "none"}, "run_times": {"this_property": ["HSE06 single point with band energies (10 atoms, 30 k-points, bands at 5 k-points): 24 s on 32 vCPUs (Intel Xeon).", "HSE06 single point with band energies (10 atoms, 16 k-points, bands at 2 k-points): 31 s on 16 vCPUs (Intel Xeon).", "HSE06+SOC single point with band energies (10 atoms, 16 k-points, bands at 2 k-points): 11 min on 32 vCPUs (Intel Xeon).", "Together these used 6.4 vCPU-hours."]}}